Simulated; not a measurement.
{"series": "Diffusion of F along the Σ5 (310)[001] symmetric tilt boundary of metals", "what_changes": "the host", "about": "These values are gathered from the members' own records, and the series may have further members that aren't given here. A pair of members is compared in the methods that have both. The methods disagree on it if two put it in opposite orders, each by more than any stated margin, and it's otherwise too close to tell if one is within that margin. Signs are counted likewise. A percentage is null where the mean size is within the margin. Agreement between methods doesn't show that they're right.", "quantities": [{"quantity": "activation energy in the easiest direction, in eV", "methods_and_checks": ["r²SCAN forms and saddles in the DFT code, from a learned potential's search, with the other methods as single points on those structures, scaled to their own lattices. They're at 0 K, with one defect in a small periodic cell. Each activation energy counts from the lowest state in its own cell, so a boundary that binds the mover can have a higher one than the crystal and still carry more. H, B, C, N and O were made to travel only as interstitials. This sort missed its lab check, of activation energies in metals. Differences between guests in one metal were off by 0.41 eV, or 148% of their measured size. Differences between metals' self-diffusion were off by 0.50 eV, or 54% of their measured size. Most guests' measurements are of the triple product, which includes segregation, and were compared with the route's top over the guest in the perfect crystal. The median of three of our higher-energy boundaries stood for a polycrystal. Each was taken in its easiest direction, though a real polycrystal needs the harder ones too."], "members": [{"member": "Al (fcc)", "r²SCAN": 0.49, "PBEsol": 0.4, "RPBE": 0.4}, {"member": "Cu (fcc)", "r²SCAN": 0.54, "PBEsol": 0.49, "RPBE": 0.5}, {"member": "Mo (bcc)", "r²SCAN": 0.74, "PBEsol": 0.76, "RPBE": 0.68}, {"member": "Rh (fcc)", "r²SCAN": 1.02, "PBEsol": 1.05, "RPBE": 0.93}, {"member": "Ag (fcc)", "r²SCAN": 0.34, "PBEsol": 0.42, "RPBE": 0.27}, {"member": "Ta (bcc)", "r²SCAN": 0.77, "PBEsol": 0.69, "RPBE": 0.63}, {"member": "W (bcc)", "r²SCAN": 0.6, "PBEsol": 0.61, "RPBE": 0.56}, {"member": "Ir (fcc)", "r²SCAN": 1.48, "PBEsol": 1.39, "RPBE": 1.47}, {"member": "Au (fcc)", "r²SCAN": 0.41, "PBEsol": 0.52, "RPBE": 0.42}], "agreement": {"margin": 0.05, "all methods": {"on_each_member's_sign": {"agree": 9, "disagree": 0}, "on_each_pair's_order": {"agree": 31, "disagree": 1, "too_close_to_tell": 4}}, "PBEsol against r²SCAN": {"on_each_member's_sign": {"agree": 9, "disagree": 0}, "on_each_pair's_order": {"agree": 31, "disagree": 1, "too_close_to_tell": 4}, "mean_difference": -0.00667, "mean_absolute_difference_as_percent_of_the_mean_size": 8.8, "mean_absolute_difference_in_changes_between_members_as_percent_of_their_mean_size": 22.4}, "RPBE against r²SCAN": {"on_each_member's_sign": {"agree": 9, "disagree": 0}, "on_each_pair's_order": {"agree": 33, "disagree": 0, "too_close_to_tell": 3}, "mean_difference": -0.0589, "mean_absolute_difference_as_percent_of_the_mean_size": 8.6, "mean_absolute_difference_in_changes_between_members_as_percent_of_their_mean_size": 13.6}}}, {"quantity": "segregation energy of the lowest state, in eV (negative where it's bound)", "methods_and_checks": ["r²SCAN forms and saddles in the DFT code, from a learned potential's search, with the other methods as single points on those structures, scaled to their own lattices. They're at 0 K, with one defect in a small periodic cell. Each activation energy counts from the lowest state in its own cell, so a boundary that binds the mover can have a higher one than the crystal and still carry more. H, B, C, N and O were made to travel only as interstitials. This sort missed its lab check, of activation energies in metals. Differences between guests in one metal were off by 0.41 eV, or 148% of their measured size. Differences between metals' self-diffusion were off by 0.50 eV, or 54% of their measured size. Most guests' measurements are of the triple product, which includes segregation, and were compared with the route's top over the guest in the perfect crystal. The median of three of our higher-energy boundaries stood for a polycrystal. Each was taken in its easiest direction, though a real polycrystal needs the harder ones too."], "members": [{"member": "Al (fcc)", "r²SCAN": -0.73, "PBEsol": -0.56, "RPBE": -0.58}, {"member": "Cu (fcc)", "r²SCAN": -1.1, "PBEsol": -1.01, "RPBE": -0.94}, {"member": "Mo (bcc)", "r²SCAN": -2.37, "PBEsol": -2.3, "RPBE": -2.1}, {"member": "Rh (fcc)", "r²SCAN": -1.5, "PBEsol": -1.56, "RPBE": -1.32}, {"member": "Ag (fcc)", "r²SCAN": -0.7, "PBEsol": -0.75, "RPBE": -0.56}, {"member": "Ta (bcc)", "r²SCAN": -1.04, "PBEsol": -1.18, "RPBE": -1.13}, {"member": "W (bcc)", "r²SCAN": -2.91, "PBEsol": -2.77, "RPBE": -2.56}, {"member": "Ir (fcc)", "r²SCAN": -1.74, "PBEsol": -1.67, "RPBE": -1.65}, {"member": "Au (fcc)", "r²SCAN": -0.25, "PBEsol": -0.38, "RPBE": -0.25}], "agreement": {"margin": 0.05, "all methods": {"on_each_member's_sign": {"agree": 9, "disagree": 0}, "on_each_pair's_order": {"agree": 34, "disagree": 1, "too_close_to_tell": 1}}, "PBEsol against r²SCAN": {"on_each_member's_sign": {"agree": 9, "disagree": 0}, "on_each_pair's_order": {"agree": 34, "disagree": 1, "too_close_to_tell": 1}, "mean_difference": 0.0178, "mean_absolute_difference_as_percent_of_the_mean_size": 7.5, "mean_absolute_difference_in_changes_between_members_as_percent_of_their_mean_size": 13.6}, "RPBE against r²SCAN": {"on_each_member's_sign": {"agree": 9, "disagree": 0}, "on_each_pair's_order": {"agree": 34, "disagree": 1, "too_close_to_tell": 1}, "mean_difference": 0.139, "mean_absolute_difference_as_percent_of_the_mean_size": 11.6, "mean_absolute_difference_in_changes_between_members_as_percent_of_their_mean_size": 15.3}}}, {"quantity": "activation energy in the easiest direction less the perfect crystal's, in eV", "methods_and_checks": ["r²SCAN forms and saddles in the DFT code, from a learned potential's search, with the other methods as single points on those structures, scaled to their own lattices. They're at 0 K, with one defect in a small periodic cell. Each activation energy counts from the lowest state in its own cell, so a boundary that binds the mover can have a higher one than the crystal and still carry more. H, B, C, N and O were made to travel only as interstitials. This sort missed its lab check, of activation energies in metals. Differences between guests in one metal were off by 0.41 eV, or 148% of their measured size. Differences between metals' self-diffusion were off by 0.50 eV, or 54% of their measured size. Most guests' measurements are of the triple product, which includes segregation, and were compared with the route's top over the guest in the perfect crystal. The median of three of our higher-energy boundaries stood for a polycrystal. Each was taken in its easiest direction, though a real polycrystal needs the harder ones too."], "members": [{"member": "Al (fcc)", "r²SCAN": -0.38, "PBEsol": -0.24, "RPBE": -0.31}, {"member": "Cu (fcc)", "r²SCAN": -0.57, "PBEsol": -0.72, "RPBE": -0.54}, {"member": "Mo (bcc)", "r²SCAN": 0.17, "PBEsol": 0.1, "RPBE": -0.03}, {"member": "Rh (fcc)", "r²SCAN": -1.44, "PBEsol": -1.42, "RPBE": -1.39}, {"member": "Ag (fcc)", "r²SCAN": -0.4, "PBEsol": -0.55, "RPBE": -0.41}, {"member": "Ta (bcc)", "r²SCAN": 0.27, "PBEsol": 0.25, "RPBE": 0.23}, {"member": "W (bcc)", "r²SCAN": -0.35, "PBEsol": -0.43, "RPBE": -0.58}, {"member": "Ir (fcc)", "r²SCAN": -1.46, "PBEsol": -1.88, "RPBE": -1.33}, {"member": "Au (fcc)", "r²SCAN": -0.42, "PBEsol": -0.64, "RPBE": -0.19}], "agreement": {"margin": 0.05, "all methods": {"on_each_member's_sign": {"agree": 8, "disagree": 0, "too_close_to_tell": 1}, "on_each_pair's_order": {"agree": 28, "disagree": 5, "too_close_to_tell": 3}}, "PBEsol against r²SCAN": {"on_each_member's_sign": {"agree": 9, "disagree": 0}, "on_each_pair's_order": {"agree": 30, "disagree": 0, "too_close_to_tell": 6}, "mean_difference": -0.106, "mean_absolute_difference_as_percent_of_the_mean_size": 23.3, "mean_absolute_difference_in_changes_between_members_as_percent_of_their_mean_size": 27.0}, "RPBE against r²SCAN": {"on_each_member's_sign": {"agree": 8, "disagree": 0, "too_close_to_tell": 1}, "on_each_pair's_order": {"agree": 28, "disagree": 1, "too_close_to_tell": 7}, "mean_difference": 0.00333, "mean_absolute_difference_as_percent_of_the_mean_size": 18.1, "mean_absolute_difference_in_changes_between_members_as_percent_of_their_mean_size": 25.4}}}, {"quantity": "activation energy of that mover's dilute flux in the easiest direction less the perfect crystal's, in eV (with the segregation energy counted)", "methods_and_checks": ["r²SCAN forms and saddles in the DFT code, from a learned potential's search, with the other methods as single points on those structures, scaled to their own lattices. They're at 0 K, with one defect in a small periodic cell. Each activation energy counts from the lowest state in its own cell, so a boundary that binds the mover can have a higher one than the crystal and still carry more. H, B, C, N and O were made to travel only as interstitials. This sort missed its lab check, of activation energies in metals. Differences between guests in one metal were off by 0.41 eV, or 148% of their measured size. Differences between metals' self-diffusion were off by 0.50 eV, or 54% of their measured size. Most guests' measurements are of the triple product, which includes segregation, and were compared with the route's top over the guest in the perfect crystal. The median of three of our higher-energy boundaries stood for a polycrystal. Each was taken in its easiest direction, though a real polycrystal needs the harder ones too."], "members": [{"member": "Al (fcc)", "r²SCAN": -1.11, "PBEsol": -0.8, "RPBE": -0.88}, {"member": "Cu (fcc)", "r²SCAN": -1.67, "PBEsol": -1.73, "RPBE": -1.48}, {"member": "Mo (bcc)", "r²SCAN": -2.2, "PBEsol": -2.2, "RPBE": -2.14}, {"member": "Rh (fcc)", "r²SCAN": -2.94, "PBEsol": -2.98, "RPBE": -2.71}, {"member": "Ag (fcc)", "r²SCAN": -1.1, "PBEsol": -1.3, "RPBE": -0.97}, {"member": "Ta (bcc)", "r²SCAN": -0.77, "PBEsol": -0.93, "RPBE": -0.9}, {"member": "W (bcc)", "r²SCAN": -3.26, "PBEsol": -3.2, "RPBE": -3.14}, {"member": "Ir (fcc)", "r²SCAN": -3.2, "PBEsol": -3.56, "RPBE": -2.99}, {"member": "Au (fcc)", "r²SCAN": -0.67, "PBEsol": -1.02, "RPBE": -0.44}], "agreement": {"margin": 0.05, "all methods": {"on_each_member's_sign": {"agree": 9, "disagree": 0}, "on_each_pair's_order": {"agree": 31, "disagree": 4, "too_close_to_tell": 1}}, "PBEsol against r²SCAN": {"on_each_member's_sign": {"agree": 9, "disagree": 0}, "on_each_pair's_order": {"agree": 31, "disagree": 4, "too_close_to_tell": 1}, "mean_difference": -0.0889, "mean_absolute_difference_as_percent_of_the_mean_size": 9.1, "mean_absolute_difference_in_changes_between_members_as_percent_of_their_mean_size": 19.8}, "RPBE against r²SCAN": {"on_each_member's_sign": {"agree": 9, "disagree": 0}, "on_each_pair's_order": {"agree": 34, "disagree": 0, "too_close_to_tell": 2}, "mean_difference": 0.141, "mean_absolute_difference_as_percent_of_the_mean_size": 9.0, "mean_absolute_difference_in_changes_between_members_as_percent_of_their_mean_size": 10.0}}}]}